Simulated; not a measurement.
{"title": "Pb (adatom) + Si (top layer) → Pb (top layer) + Si (adatom), on Si(001)-2×1, strained by −3.0% in its plane", "sort": "incorporation of an adatom", "process": "epitaxy on Si from the vapour, or its doping, pretreatment or contamination", "equation": "Pb (adatom) + Si (top layer) → Pb (top layer) + Si (adatom)", "surface": "Si(001)-2×1, strained by −3.0% in its plane: rows of dimers, eight to a cell. It is clean.", "series": [{"series": "incorporation of an adatom, as the dopant changes (crystal: Si; face: (001)-2×1; cover: none; strain: strained by −3.0% in its plane)", "what_changes": "the dopant", "here": "Pb"}, {"series": "incorporation of an adatom, as the strain changes (dopant: Pb; crystal: Si; face: (001)-2×1; cover: none)", "what_changes": "the strain", "here": "strained by −3.0% in its plane"}], "method": {"slab": "The slab has 7 atomic layers, and was built, before its strain, at the bulk's r²SCAN+rVV10 lattice constants. Its lowest two layers are held, as is the underside's ending of H. The top's reconstruction and cover were chosen, and weren't tested against others. For this record DFT relaxed all but the 64 held atoms of the slab's 145 (PbSi₁₁₂H₃₂), in a periodic cell of 14.91 by 14.91 Å at 90° (2.22 nm²) that is 25 Å high.", "dft": "Plane-wave PAW DFT in our DFT code, with a cutoff of 510 eV (around which the plane waves fade out), the single k-point (0.25, 0.25), Gaussian smearing of 0.02 eV and a dipole correction. Structures were converged on r²SCAN+rVV10's own forces, to 0.03 eV/Å unless a doubt says otherwise, by our optimiser, in which a learned potential only chooses the next point. Each energy is then a single point with a search for lower electronic states, magnetic ones included. The values in HSE06-D3(BJ), rev-vdW-DF2 and RPBE are such single points on r²SCAN+rVV10's structures, and not those methods' own minima or saddles. RPBE has no dispersion term, so can put a state that dispersion binds, as it does a large adsorbed molecule, far too high.", "search": "Where a state's sites or forms were searched, that was done with the potential PET-MAD (PET-MAD-S 1.6, learned from r²SCAN without spin), with D3(BJ) added. DFT relaxed the lowest few, and its lowest is given, passing over any that were seen to have split or swapped atoms. A lower form may exist."}, "known_errors": ["This sort of energy hasn't been checked against measurements.", "On our structures, mostly of non-metals, VASP's single points repeated 133 of r²SCAN+rVV10's barriers to 0.008 eV on average (1% of their mean size), and 159 reaction energies to 0.012 eV (1%). A finer k-mesh moved such values by under 0.01 eV on average (under 1%), and by 0.17 eV at most.", "Energies are electronic ones, extrapolated to no smearing, with no zero-point, thermal or entropy terms and no spin–orbit coupling. They hold for this slab and coverage, and the slab's size wasn't varied for this case."], "values": [{"quantity": "incorporation energy", "definition": "The change in energy as an adatom of Pb and one Si atom of the top layer swap roles, which is negative where that is favoured. Each adatom is in the lowest place that was found near the site, other than those in which it enters the lattice, which can be lower. No path between the two was calculated.", "eV": {"r²SCAN+rVV10": 0.42, "HSE06-D3(BJ)": 0.41, "rev-vdW-DF2": 0.42, "RPBE": 0.47}, "agreement": "The slab's 3 methods with dispersion agree on the sign, and span 0.01 eV, or 2% of r²SCAN+rVV10's value. RPBE, without dispersion, has the same sign as r²SCAN+rVV10."}], "notes": ["HSE06-D3(BJ)'s values are less sure, since the program warned of the state “Pb as an adatom” and the state “Pb in the top layer, and the Si atom that it displaced as an adatom nearby” (dispersion reference change)."], "states": {"about": "All of these are r²SCAN+rVV10's, unless a key names another method. An atom's number is its place in the cell, and a bonded neighbour is any atom within about 1.3 times the sum of the covalent radii, which at a saddle can be a mere contact. Bader's charges are left out where their basins were doubtful, and on a slab with covalent bonds between like atoms, where their signs can mislead. Löwdin's are on another scale, and are too positive by the electrons that their orbitals miss, as their mean shows. A slab's gap and edges are those of the whole thin slab at its k-points, surface states and underside included, so they aren't the material's own. Those points omit Γ, so they can overstate even the slab's gap, and serve only to compare states. The dipole is the whole cell's, and is positive where its positive end is on top.", "each": [{"state": "Pb as an adatom", "formula": "PbSi₁₁₂H₃₂", "forms_relaxed_by_dft": 5, "bonded_neighbours_Å": {"Pb145": "Si7 2.72, Si11 2.86, Si23 2.98", "Si11": "Si12 2.35, Si27 2.35, Si23 2.39, Pb145 2.86"}, "loewdin_charges_e": {"Pb145": 0.34, "Si11": -0.1, "mean of all atoms": 0.04}, "gap_eV": {"r²SCAN+rVV10": 0.73, "HSE06-D3(BJ)": 1.09}, "band_edges_from_the_vacuum_eV": {"r²SCAN+rVV10": {"highest_filled": -5.09, "lowest_empty": -4.35}, "HSE06-D3(BJ)": {"highest_filled": -5.22, "lowest_empty": -4.13}}, "dipole_e_Å": 0.01, "positions_Å": "Si7 8.21 3.79 15.23; Si11 8.03 7.38 15.32; Si12 10.29 7.41 14.70; Si23 7.59 5.59 13.80; Si27 7.49 9.24 13.99; Pb145 6.40 5.36 16.52"}, {"state": "Pb in the top layer, and the Si atom that it displaced as an adatom nearby", "formula": "PbSi₁₁₂H₃₂", "forms_relaxed_by_dft": 8, "bonded_neighbours_Å": {"Si145": "Si10 2.34, Si14 2.38, Si26 2.40", "Pb11": "Si27 2.74, Si23 2.75, Si12 2.80"}, "loewdin_charges_e": {"Si145": -0.01, "Pb11": 0.11, "mean of all atoms": 0.04}, "gap_eV": {"r²SCAN+rVV10": 0.68, "HSE06-D3(BJ)": 1.07}, "band_edges_from_the_vacuum_eV": {"r²SCAN+rVV10": {"highest_filled": -5.16, "lowest_empty": -4.48}, "HSE06-D3(BJ)": {"highest_filled": -5.33, "lowest_empty": -4.27}}, "dipole_e_Å": -0.09, "positions_Å": "Si10 2.81 7.59 15.18; Pb11 7.81 7.51 16.04; Si12 10.34 7.43 14.85; Si14 3.05 11.06 15.29; Si23 7.51 5.70 13.98; Si26 3.70 9.35 13.74; Si27 7.48 9.26 13.95; Si145 4.29 9.17 16.06"}]}, "run_times": ["relaxations with the learned potential PET-MAD and D3(BJ), 2 runs (145 atoms): 281 to 542 s each on 8 vCPUs (AMD EPYC).", "r²SCAN+rVV10 relaxation in our DFT code, with the learned potential PET-MAD choosing the steps, 13 runs (145 atoms): 70 to 236 s each on 16 vCPUs (AMD EPYC, Intel Xeon).", "r²SCAN+rVV10 single point in our DFT code, with a search for lower electronic states, 13 runs (145 atoms): 166 to 480 s each on 16 vCPUs (AMD EPYC, Intel Xeon).", "rev-vdW-DF2 single point in our DFT code, with a search for lower electronic states, 2 runs (145 atoms): 91 to 153 s each on 16 vCPUs (AMD EPYC, Intel Xeon).", "RPBE single point in our DFT code, with a search for lower electronic states, 2 runs (145 atoms): 50 to 95 s each on 16 vCPUs (AMD EPYC, AMD EPYC 9755).", "HSE06-D3(BJ) single point in our DFT code, with a search for lower electronic states (145 atoms): 522 s on 16 vCPUs (AMD EPYC).", "HSE06-D3(BJ) single point in our DFT code, with a search for lower electronic states (145 atoms): 20 s on one H100."]}